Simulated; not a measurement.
{"material": "amorphous Si₆₄Mg₃₆ oxynitride with 12% N", "family": "silicate, aluminate and oxynitride glasses", "design": {"Al": 0, "Mg": 36, "Sr": 0, "La": 0, "Y": 0, "Sc": 0, "Ta": 0, "Ti": 0, "nitrogen": 12}, "nominal_atomic_percent": {"Si": 25.13, "Mg": 14.13, "O": 53.45, "N": 7.29}, "method": "One small cell of this glass, which a learned potential quenched from the melt. r²SCAN in the DFT code relaxed the atoms without spin, in a cell whose volume the potential had set, and HSE06 was run on the result. A gap lies between a cell's highest filled and lowest empty levels at Γ, so tail and defect states count. The formation energy is from the elements' crystals and O₂ and N₂ molecules, with no correction. The quench is many orders of magnitude faster than any real melt's, and the glass has no hydrogen or pores, so a deposited film may be denser or lighter. This composition may crystallise, unmix or lose nitrogen when it is really melted.", "check_against_measurements": "None of these values has been checked against measurements.", "atoms_in_the_cell": {"Mg": 11, "N": 6, "O": 44, "Si": 21}, "shows_crystalline_order": false, "formation_energy_ev_per_atom": -2.654, "r2scan_gap_ev": 3.935, "hse06_gap_ev": 4.898, "relaxation": {"converged": true, "steps": 6, "energy_change_ev": -0.089, "largest_force_left_ev_per_angstrom": 0.056}, "structure_from_the_learned_potential": {"cubic_cell_side_angstrom": 10.187, "positions_angstrom": {"Mg": [[6.066, 0.048, 5.436], [0.274, 0.25, 6.355], [3.006, 9.587, 7.893], [1.608, 2.127, 9.93], [4.625, 9.003, 3.12], [9.637, 8.144, 4.687], [4.246, 6.738, 1.21], [0.788, 9.277, 0.327], [0.367, 3.229, 6.845], [2.162, 5.406, 8.934], [9.367, 5.698, 6.594]], "N": [[9.543, 2.558, 0.054], [0.743, 0.828, 1.447], [0.817, 7.559, 1.401], [8.309, 7.152, 0.674], [3.172, 2.683, 1.04], [5.113, 0.695, 10.0]], "O": [[3.309, 0.16, 1.858], [9.1, 7.809, 8.449], [3.313, 2.35, 6.129], [2.243, 0.027, 6.18], [3.343, 7.457, 2.794], [2.134, 1.475, 3.922], [0.146, 4.642, 5.173], [5.932, 7.017, 6.805], [4.346, 0.254, 4.58], [4.872, 2.766, 8.257], [6.087, 5.861, 1.733], [5.622, 0.445, 7.265], [3.725, 6.043, 8.028], [1.451, 8.696, 8.761], [0.213, 8.503, 6.404], [1.008, 6.788, 3.994], [4.491, 8.431, 8.735], [9.536, 5.504, 2.587], [9.564, 2.355, 3.184], [3.0, 5.337, 0.684], [2.059, 3.519, 8.168], [9.057, 9.908, 9.966], [5.384, 1.509, 2.338], [5.172, 8.493, 1.176], [9.313, 10.035, 4.448], [7.911, 1.365, 1.71], [8.217, 6.907, 5.437], [7.279, 1.45, 4.261], [6.812, 3.635, 2.928], [9.231, 4.193, 7.993], [0.821, 6.273, 7.669], [6.848, 8.91, 9.329], [7.413, 1.651, 8.783], [2.796, 1.188, 8.614], [6.05, 5.753, 4.409], [6.137, 8.43, 4.547], [0.036, 5.231, 0.066], [10.1, 1.19, 8.086], [1.706, 4.394, 2.858], [9.595, 1.982, 5.752], [4.279, 4.471, 2.871], [7.696, 4.583, 0.022], [5.954, 6.393, 9.431], [1.549, 9.221, 3.371]], "Si": [[8.976, 1.406, 4.417], [9.825, 6.386, 1.214], [7.041, 6.009, 0.394], [6.834, 2.022, 2.752], [1.755, 7.695, 2.802], [1.876, 0.483, 2.656], [0.546, 5.177, 3.707], [4.234, 1.391, 1.165], [5.014, 6.897, 8.144], [6.592, 7.051, 5.285], [5.793, 1.407, 8.531], [9.151, 4.143, 9.605], [8.936, 1.246, 9.171], [3.071, 0.999, 5.202], [5.389, 9.202, 9.952], [3.005, 4.168, 1.837], [0.452, 7.819, 7.823], [3.308, 2.494, 7.774], [8.313, 8.434, 9.69], [9.531, 1.782, 1.647], [5.816, 4.904, 3.066]]}}, "structure_relaxed_by_dft": {"cubic_cell_side_angstrom": 10.187, "positions_angstrom": {"Mg": [[6.063, 0.066, 5.447], [0.305, 0.229, 6.372], [3.03, 9.591, 7.879], [1.591, 2.124, 9.89], [4.606, 8.985, 3.146], [9.635, 8.137, 4.7], [4.251, 6.74, 1.19], [0.792, 9.282, 0.299], [0.43, 3.294, 6.779], [2.19, 5.402, 8.902], [9.358, 5.701, 6.596]], "N": [[9.544, 2.558, 0.05], [0.751, 0.838, 1.446], [0.799, 7.561, 1.394], [8.281, 7.132, 0.676], [3.154, 2.687, 1.04], [5.104, 0.693, 10.004]], "O": [[3.313, 0.153, 1.851], [9.139, 7.83, 8.496], [3.305, 2.335, 6.137], [2.266, 10.18, 6.164], [3.333, 7.451, 2.762], [2.127, 1.473, 3.924], [0.15, 4.655, 5.167], [5.943, 7.037, 6.82], [4.36, 0.27, 4.566], [4.866, 2.77, 8.264], [6.075, 5.841, 1.731], [5.577, 0.436, 7.271], [3.721, 6.056, 7.978], [1.488, 8.682, 8.751], [0.21, 8.481, 6.41], [0.994, 6.803, 3.987], [4.483, 8.42, 8.766], [9.526, 5.508, 2.597], [9.585, 2.353, 3.19], [3.005, 5.344, 0.659], [2.067, 3.52, 8.162], [9.035, 9.909, 10.026], [5.38, 1.558, 2.347], [5.194, 8.489, 1.19], [9.32, 10.032, 4.453], [7.897, 1.399, 1.709], [8.205, 6.898, 5.448], [7.302, 1.459, 4.275], [6.825, 3.651, 2.951], [9.244, 4.172, 7.981], [0.81, 6.258, 7.677], [6.85, 8.916, 9.312], [7.403, 1.618, 8.763], [2.788, 1.181, 8.597], [6.035, 5.772, 4.406], [6.143, 8.441, 4.563], [0.016, 5.223, 0.068], [10.104, 1.099, 8.129], [1.704, 4.424, 2.832], [9.643, 1.971, 5.772], [4.277, 4.47, 2.861], [7.674, 4.574, 10.169], [5.911, 6.393, 9.456], [1.566, 9.224, 3.362]], "Si": [[9.011, 1.412, 4.432], [9.809, 6.382, 1.217], [7.013, 5.991, 0.388], [6.836, 2.04, 2.777], [1.746, 7.698, 2.798], [1.882, 0.485, 2.659], [0.552, 5.19, 3.702], [4.227, 1.407, 1.175], [5.011, 6.9, 8.147], [6.588, 7.059, 5.292], [5.767, 1.405, 8.53], [9.145, 4.138, 9.59], [8.923, 1.231, 9.175], [3.069, 0.993, 5.197], [5.392, 9.201, 9.965], [3.012, 4.182, 1.817], [0.476, 7.811, 7.829], [3.307, 2.488, 7.778], [8.304, 8.437, 9.719], [9.528, 1.784, 1.651], [5.807, 4.903, 3.072]]}}, "run_times": ["a learned potential's quench at 7 K/ps in LAMMPS, 4 melts to a run, 4 runs (398 to 402 atoms): 3,398 to 5,217 s each on 4 vCPUs (AMD EPYC).", "a learned potential's quench of 6 small cells in LAMMPS (79 atoms): 239 s on 4 vCPUs (AMD EPYC).", "r²SCAN relaxation, 6 runs (79 to 82 atoms): 17 to 56 s each on 16 vCPUs (AMD EPYC, Intel Xeon).", "r²SCAN single point, 6 runs (79 to 82 atoms): 6 to 11 s each on 16 vCPUs (Intel Xeon).", "HSE06 single point, 6 runs (79 to 82 atoms): 19 to 32 s each on 16 vCPUs (Intel Xeon)."]}